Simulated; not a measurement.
{"series": "Diffusion of Sb in place of Si, with one Si vacancy, along grain boundaries of MoSi2 (C11b)", "what_changes": "the boundary", "about": "These values are gathered from the members' own records, and the series may have further members that aren't given here. A pair of members is compared in the methods that have both. The methods disagree on it if two put it in opposite orders, each by more than any stated margin, and it's otherwise too close to tell if one is within that margin. Signs are counted likewise. A percentage is null where the mean size is within the margin. Agreement between methods doesn't show that they're right.", "quantities": [{"quantity": "migration barrier in the easiest direction, in eV", "methods_and_checks": ["r²SCAN forms and saddles in the DFT code, from a learned potential's search, with the other methods as single points on those structures, scaled to their own lattices. They're at 0 K, with one defect in a small periodic cell. Each migration barrier counts from the lowest state in its own cell, so a boundary that binds the mover can have a higher one than the crystal and still carry more. A migration barrier leaves out the cost of forming the defect. Antisites weren't sought beside a guest, while one of the host's own defects stands for any small group that was found with that atom less or more. Too few measurements could be compared to pass or fail our migration barriers in conducting compounds. The mean error of r²SCAN was 1.56 eV for 3 loosely measured activation energies of guests in films of TiN (205% of their size, with all of ours too high). Such measurements disagree widely, and a film may have open gaps between its grains."], "members": [{"member": "(103)[010] symmetric tilt boundary", "r²SCAN": 1.76, "PBEsol": 1.61, "RPBE": 1.55}, {"member": "(211) twin boundary", "r²SCAN": 2.01, "PBEsol": 2.19, "RPBE": 2.0}, {"member": "(112)[1-10] symmetric tilt boundary", "r²SCAN": 2.98, "PBEsol": 3.08, "RPBE": 2.84}, {"member": "(114)[1-10] symmetric tilt boundary", "r²SCAN": 3.41, "PBEsol": 3.47, "RPBE": 3.24}], "agreement": {"margin": 0.05, "all methods": {"on_each_member's_sign": {"agree": 4, "disagree": 0}, "on_each_pair's_order": {"agree": 6, "disagree": 0}}, "PBEsol against r²SCAN": {"on_each_member's_sign": {"agree": 4, "disagree": 0}, "on_each_pair's_order": {"agree": 6, "disagree": 0}, "mean_difference": 0.0475, "mean_absolute_difference_as_percent_of_the_mean_size": 4.8, "mean_absolute_difference_in_changes_between_members_as_percent_of_their_mean_size": 17.4}, "RPBE against r²SCAN": {"on_each_member's_sign": {"agree": 4, "disagree": 0}, "on_each_pair's_order": {"agree": 6, "disagree": 0}, "mean_difference": -0.132, "mean_absolute_difference_as_percent_of_the_mean_size": 5.2, "mean_absolute_difference_in_changes_between_members_as_percent_of_their_mean_size": 10.6}}}, {"quantity": "segregation energy of the lowest state, in eV (negative where it's bound)", "methods_and_checks": [{"for": ["(103)[010] symmetric tilt boundary", "(211) twin boundary", "(114)[1-10] symmetric tilt boundary"], "about": "r²SCAN forms and saddles in the DFT code, from a learned potential's search, with the other methods as single points on those structures, scaled to their own lattices. They're at 0 K, with one defect in a small periodic cell. Each migration barrier counts from the lowest state in its own cell, so a boundary that binds the mover can have a higher one than the crystal and still carry more. A migration barrier leaves out the cost of forming the defect. Antisites weren't sought beside a guest, while one of the host's own defects stands for any small group that was found with that atom less or more. Too few measurements could be compared to pass or fail our migration barriers in conducting compounds. The mean error of r²SCAN was 1.56 eV for 3 loosely measured activation energies of guests in films of TiN (205% of their size, with all of ours too high). Such measurements disagree widely, and a film may have open gaps between its grains. The perfect crystal's energy, from which a segregation energy counts, is corrected to a cell of 432 sites, by a method's own change there, or else by that of r²SCAN (or RPBE, for RPBE+D4). In MoSi2 and WSi2 a defect's energy can converge slowly with the cell's size. So a weak binding's sign may differ at a lower coverage. "}, {"for": ["(112)[1-10] symmetric tilt boundary"], "about": "r²SCAN forms and saddles in the DFT code, from a learned potential's search, with the other methods as single points on those structures, scaled to their own lattices. They're at 0 K, with one defect in a small periodic cell. Each migration barrier counts from the lowest state in its own cell, so a boundary that binds the mover can have a higher one than the crystal and still carry more. A migration barrier leaves out the cost of forming the defect. Antisites weren't sought beside a guest, while one of the host's own defects stands for any small group that was found with that atom less or more. Too few measurements could be compared to pass or fail our migration barriers in conducting compounds. The mean error of r²SCAN was 1.56 eV for 3 loosely measured activation energies of guests in films of TiN (205% of their size, with all of ours too high). Such measurements disagree widely, and a film may have open gaps between its grains. In MoSi2 and WSi2 a defect's energy can converge slowly with the cell's size. So a weak binding's sign may differ at a lower coverage. For Si sites at this twin the two cells' errors mostly cancel, so the perfect crystal's usual cell is kept. "}], "members": [{"member": "(103)[010] symmetric tilt boundary", "r²SCAN": -1.36, "PBEsol": -1.28, "RPBE": -1.22}, {"member": "(211) twin boundary", "r²SCAN": -1.5, "PBEsol": -1.61, "RPBE": -1.46}, {"member": "(112)[1-10] symmetric tilt boundary", "r²SCAN": -3.17, "PBEsol": -3.37, "RPBE": -3.06}, {"member": "(114)[1-10] symmetric tilt boundary", "r²SCAN": -3.2, "PBEsol": -3.34, "RPBE": -3.09}], "agreement": {"margin": 0.05, "all methods": {"on_each_member's_sign": {"agree": 4, "disagree": 0}, "on_each_pair's_order": {"agree": 5, "disagree": 0, "too_close_to_tell": 1}}, "PBEsol against r²SCAN": {"on_each_member's_sign": {"agree": 4, "disagree": 0}, "on_each_pair's_order": {"agree": 5, "disagree": 0, "too_close_to_tell": 1}, "mean_difference": -0.0925, "mean_absolute_difference_as_percent_of_the_mean_size": 5.7, "mean_absolute_difference_in_changes_between_members_as_percent_of_their_mean_size": 12.1}, "RPBE against r²SCAN": {"on_each_member's_sign": {"agree": 4, "disagree": 0}, "on_each_pair's_order": {"agree": 5, "disagree": 0, "too_close_to_tell": 1}, "mean_difference": 0.1, "mean_absolute_difference_as_percent_of_the_mean_size": 4.3, "mean_absolute_difference_in_changes_between_members_as_percent_of_their_mean_size": 4.2}}}, {"quantity": "migration barrier in the easiest direction less the perfect crystal's, in eV", "methods_and_checks": ["r²SCAN forms and saddles in the DFT code, from a learned potential's search, with the other methods as single points on those structures, scaled to their own lattices. They're at 0 K, with one defect in a small periodic cell. Each migration barrier counts from the lowest state in its own cell, so a boundary that binds the mover can have a higher one than the crystal and still carry more. A migration barrier leaves out the cost of forming the defect. Antisites weren't sought beside a guest, while one of the host's own defects stands for any small group that was found with that atom less or more. Too few measurements could be compared to pass or fail our migration barriers in conducting compounds. The mean error of r²SCAN was 1.56 eV for 3 loosely measured activation energies of guests in films of TiN (205% of their size, with all of ours too high). Such measurements disagree widely, and a film may have open gaps between its grains."], "members": [{"member": "(103)[010] symmetric tilt boundary", "r²SCAN": 0.8, "PBEsol": 0.63, "RPBE": 0.66}, {"member": "(211) twin boundary", "r²SCAN": 1.04, "PBEsol": 1.22, "RPBE": 1.11}, {"member": "(112)[1-10] symmetric tilt boundary", "r²SCAN": 2.01, "PBEsol": 2.11, "RPBE": 1.95}, {"member": "(114)[1-10] symmetric tilt boundary", "r²SCAN": 2.44, "PBEsol": 2.49, "RPBE": 2.36}], "agreement": {"margin": 0.05, "all methods": {"on_each_member's_sign": {"agree": 4, "disagree": 0}, "on_each_pair's_order": {"agree": 6, "disagree": 0}}, "PBEsol against r²SCAN": {"on_each_member's_sign": {"agree": 4, "disagree": 0}, "on_each_pair's_order": {"agree": 6, "disagree": 0}, "mean_difference": 0.04, "mean_absolute_difference_as_percent_of_the_mean_size": 7.9, "mean_absolute_difference_in_changes_between_members_as_percent_of_their_mean_size": 18.7}, "RPBE against r²SCAN": {"on_each_member's_sign": {"agree": 4, "disagree": 0}, "on_each_pair's_order": {"agree": 6, "disagree": 0}, "mean_difference": -0.0525, "mean_absolute_difference_as_percent_of_the_mean_size": 5.6, "mean_absolute_difference_in_changes_between_members_as_percent_of_their_mean_size": 11.0}}}, {"quantity": "activation energy of that mover's dilute flux in the easiest direction less the perfect crystal's, in eV (with the segregation energy counted)", "methods_and_checks": [{"for": ["(103)[010] symmetric tilt boundary", "(114)[1-10] symmetric tilt boundary"], "about": "r²SCAN forms and saddles in the DFT code, from a learned potential's search, with the other methods as single points on those structures, scaled to their own lattices. They're at 0 K, with one defect in a small periodic cell. Each migration barrier counts from the lowest state in its own cell, so a boundary that binds the mover can have a higher one than the crystal and still carry more. A migration barrier leaves out the cost of forming the defect. Antisites weren't sought beside a guest, while one of the host's own defects stands for any small group that was found with that atom less or more. Too few measurements could be compared to pass or fail our migration barriers in conducting compounds. The mean error of r²SCAN was 1.56 eV for 3 loosely measured activation energies of guests in films of TiN (205% of their size, with all of ours too high). Such measurements disagree widely, and a film may have open gaps between its grains. The perfect crystal's energy, from which a segregation energy counts, is corrected to a cell of 432 sites, by a method's own change there, or else by that of r²SCAN (or RPBE, for RPBE+D4). In MoSi2 and WSi2 a defect's energy can converge slowly with the cell's size. So a weak binding's sign may differ at a lower coverage. "}, {"for": ["(112)[1-10] symmetric tilt boundary"], "about": "r²SCAN forms and saddles in the DFT code, from a learned potential's search, with the other methods as single points on those structures, scaled to their own lattices. They're at 0 K, with one defect in a small periodic cell. Each migration barrier counts from the lowest state in its own cell, so a boundary that binds the mover can have a higher one than the crystal and still carry more. A migration barrier leaves out the cost of forming the defect. Antisites weren't sought beside a guest, while one of the host's own defects stands for any small group that was found with that atom less or more. Too few measurements could be compared to pass or fail our migration barriers in conducting compounds. The mean error of r²SCAN was 1.56 eV for 3 loosely measured activation energies of guests in films of TiN (205% of their size, with all of ours too high). Such measurements disagree widely, and a film may have open gaps between its grains. In MoSi2 and WSi2 a defect's energy can converge slowly with the cell's size. So a weak binding's sign may differ at a lower coverage. For Si sites at this twin the two cells' errors mostly cancel, so the perfect crystal's usual cell is kept. "}], "members": [{"member": "(103)[010] symmetric tilt boundary", "r²SCAN": -0.57, "PBEsol": -0.65, "RPBE": -0.56}, {"member": "(112)[1-10] symmetric tilt boundary", "r²SCAN": -1.16, "PBEsol": -1.26, "RPBE": -1.11}, {"member": "(114)[1-10] symmetric tilt boundary", "r²SCAN": -0.75, "PBEsol": -0.85, "RPBE": -0.73}], "agreement": {"margin": 0.05, "all methods": {"on_each_member's_sign": {"agree": 3, "disagree": 0}, "on_each_pair's_order": {"agree": 3, "disagree": 0}}, "PBEsol against r²SCAN": {"on_each_member's_sign": {"agree": 3, "disagree": 0}, "on_each_pair's_order": {"agree": 3, "disagree": 0}, "mean_difference": -0.0933, "mean_absolute_difference_as_percent_of_the_mean_size": 11.3, "mean_absolute_difference_in_changes_between_members_as_percent_of_their_mean_size": 3.4}, "RPBE against r²SCAN": {"on_each_member's_sign": {"agree": 3, "disagree": 0}, "on_each_pair's_order": {"agree": 3, "disagree": 0}, "mean_difference": 0.0267, "mean_absolute_difference_as_percent_of_the_mean_size": 3.2, "mean_absolute_difference_in_changes_between_members_as_percent_of_their_mean_size": 6.8}}}]}